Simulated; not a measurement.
{"subject": "Diffusion of C along the coincidence interface of Cu(111) with Ta-terminated WC-type TaN(0001)", "series": ["Solutes and the host's own atoms diffusing along the coincidence interface of Cu(111) with Ta-terminated WC-type TaN(0001), in which the moving element changes", "Diffusion of C along interfaces of Cu (fcc), in which the liner or cap changes"], "method": "Plane-wave PAW r²SCAN, at a cutoff of 510 eV, with no spin–orbit coupling, zero-point energy, tunnelling or entropy. The periodic cell has 147 sites and one defect, 8.8 Å from its images. Its size is fixed, as are the atoms at its second interface, 14.7 Å away through the Cu and 11.0 Å on the other side. The perfect crystal's cell has 108 sites, and meshes that are about as dense. A learned potential proposed the defect's forms and the hops between them, some of several atoms at once, from 4.5 Å into the Cu, where heights are negative, to 1.0 Å beyond the interface. The guest wasn't tried on the sites of the TaN or inside that, where it may lie lower. An optimiser of ours then relaxed on r²SCAN's forces the forms that might be lowest, and the forms and saddles of the lowest routes, aiming at 0.03 eV/Å, on 6 k-points and with a Gaussian smearing of 0.25 eV. Those runs had no spin. Hops in which atoms pass from site to site in a ring round the cell were left out. Each relaxed hop was traced from end to end, in steps that move no atom by more than about 1 Å, so a short one may have no points but its ends and its top. No frequencies were calculated. Each energy is a single point on 33 k-points, with a search for lower electronic states, extrapolated from a smearing of 0.15 eV. There the program solves a few k-points and interpolates to the rest, and the search's trials take a coarser mesh. The other methods are such single points on r²SCAN's deciding structures, on 33 k-points, scaled to their own volume of Cu: PBEsol (480 eV, lengths × 0.9964) and RPBE (480 eV, lengths × 1.0269). Lengths, charges and moments are r²SCAN's. A route is a chain of hops that carries C on without end, at least partly along the named direction, and its migration barrier is its highest point over that defect's lowest form. Each activation energy counts from the lowest state in its own cell, so where the interface binds the mover it can have a higher one than the crystal and still carry more. An activation energy adds the cost of forming that defect from the lowest state of C in the same cell, with the host's atoms taken from or given to the perfect crystal. C was made to travel only as an interstitial.", "known_errors": "In random cases without a gap, a second search, twice as hard and on another potential, changed the easiest direction's value by 0.03 eV on average (2% of the mean value), and by over 0.1 eV in 4 of 32, and the other direction's by 0.02 eV on average (1% of the mean value), and by over 0.1 eV in 3 of 32. In tests, mostly of metals' grain boundaries, a new search in a cell of about twice the area changed the easiest direction's value by 0.15 eV on average (8% of the mean value), and by over 0.1 eV in 7 of 12, and the other direction's by 0.13 eV on average (6% of the mean value), and by over 0.1 eV in 3 of 11. One ordered boundary or interface at 0 K isn't a real one, which is more disordered and has many routes.", "lab_check": "This sort missed its lab check, of activation energies along wires' interfaces. Differences between liners or caps were off by 0.39 eV, or 128% of their measured size. Real liners and caps are often amorphous, and ours are crystals.", "clean_interface": {"method": "r²SCAN", "surface_cells_of_wire_and_partner": [4, 3], "angle_between_their_shortest_lattice_vectors_deg": 30.0, "wire_strain_percent": 0, "partner_principal_strains_percent": [-0.6, -0.6], "wire_thickness_A": 14.7, "partner_thickness_A": 11.0, "wire_atoms_in_a_full_layer": 12, "wire_atoms_added_at_the_interface": 0, "wires_outer_layers": [{"atoms": 12, "spacing_from_the_partners_first_layer_A": 2.31}], "pairs_across_the_interface": {"Cu-N": {"shortest_A": 3.84}, "Cu-Ta": {"shortest_A": 2.54, "within_3.62_A": {"pairs_per_nm2": 54.2, "mean_A": 2.9}}}, "work_of_separation_J_m2": 3.86, "work_of_parting_one_layer_within_the_wire_J_m2": 3.1, "found_by": "learned potentials' searches over translations and the number of the wire's atoms, with the lowest forms relaxed in r²SCAN. The orientation and termination were chosen, and the interface was kept sharp."}, "doubts": ["Some of these results are doubtful; see the notes after them."], "in_the_perfect_crystal": [{"defect": "C on a site", "searched": {"PET-MAD": {"starts": 5, "forms": 1}, "r²SCAN": {"forms": 1}}, "forms": [{"form": "A", "C": {"neighbours_A": {"Cu": [1.89, 1.89, 1.89, 1.89, 2.04]}, "next_atom_beyond_those_A": 2.96, "Voronoi_volume_A3": 9.7, "from_the_nearest_Cu_site_A": 1.55, "Bader_charge_e": -0.89}, "over_the_lowest_form_eV": {"r²SCAN": 0.0}}], "lowest_form_over_the_lowest_state_of_C_here_eV": {"r²SCAN": 1.0, "PBEsol": 1.09, "RPBE": 0.93}}, {"defect": "C as an interstitial", "searched": {"PET-MAD": {"starts": 19, "forms": 1, "paths": 3}, "r²SCAN": {"forms": 1, "paths": 1}}, "forms": [{"form": "A", "C": {"neighbours_A": {"Cu": [1.9, 1.91, 1.91, 1.91, 1.91, 1.91]}, "next_atom_beyond_those_A": 3.13, "Voronoi_volume_A3": 6.9, "Bader_charge_e": -1.01}, "over_the_lowest_form_eV": {"r²SCAN": 0.0}}], "lowest_form_over_the_lowest_state_of_C_here_eV": {"r²SCAN": 0.0, "PBEsol": 0.0, "RPBE": 0.0}, "main_hops": [{"hop": 1, "between_forms": ["A", "A"], "atoms_that_move_A": [["C", 2.53]], "C_at_the_top": {"neighbours_A": {"Cu": [1.78, 1.78, 2.07, 2.07, 2.08, 2.08]}, "next_atom_beyond_those_A": 2.88, "Voronoi_volume_A3": 7.6, "Bader_charge_e": -0.94}, "top_over_its_two_ends_eV": {"r²SCAN": [1.16, 1.16]}, "top_over_the_lowest_form_eV": {"r²SCAN": 1.16}}], "lowest_route_in_any_direction": {"hops_in_a_repeat": 1, "repeat_A": 2.53, "highest_hop": 1, "migration_barrier_eV": {"r²SCAN": 1.16, "PBEsol": 1.2, "RPBE": 1.06}}}], "at_the_interface": [{"defect": "C on a site", "searched": {"PET-MAD": {"starts": 20, "forms": 5}, "r²SCAN": {"forms": 2}}, "forms": [{"form": "A", "C": {"height_A": -0.23, "neighbours_A": {"Cu": [1.89, 2.18, 2.38], "Ta": [2.07, 2.21, 2.22]}, "next_atom_beyond_those_A": 2.85, "Voronoi_volume_A3": 10.9, "from_the_nearest_Cu_site_A": 1.13, "Bader_charge_e": -1.43}, "over_the_lowest_form_eV": {"r²SCAN": 0.0}}], "lowest_form_over_the_lowest_state_of_C_here_eV": {"r²SCAN": 0.62, "PBEsol": 0.73, "RPBE": 0.71}}, {"defect": "C as an interstitial", "searched": {"PET-MAD": {"starts": 66, "forms": 10, "paths": 58}, "r²SCAN": {"forms": 4, "paths": 4, "further_tops_looked_at": 2}}, "forms": [{"form": "A", "C": {"height_A": -0.14, "neighbours_A": {"Cu": [1.9, 1.95, 2.05], "Ta": [2.07, 2.15, 2.23]}, "next_atom_beyond_those_A": 2.79, "Voronoi_volume_A3": 8.8, "Bader_charge_e": -1.46}, "atoms_between_sites": ["C", "Cu"], "host_atoms_well_off_their_sites": 1, "over_the_lowest_form_eV": {"r²SCAN": 0.0}}, {"form": "B", "C": {"height_A": -0.13, "neighbours_A": {"Cu": [1.89, 1.94, 2.06], "Ta": [2.07, 2.13, 2.23]}, "next_atom_beyond_those_A": 2.78, "Voronoi_volume_A3": 8.8, "Bader_charge_e": -1.47}, "atoms_between_sites": ["C", "Cu"], "over_the_lowest_form_eV": {"r²SCAN": 0.04}}, {"form": "C", "C": {"height_A": -0.14, "neighbours_A": {"Cu": [1.94, 1.94, 1.94], "Ta": [2.16, 2.16, 2.16]}, "next_atom_beyond_those_A": 3.1, "Voronoi_volume_A3": 8.8, "Bader_charge_e": -1.58}, "over_the_lowest_form_eV": {"r²SCAN": 0.11}}, {"form": "D", "C": {"height_A": -0.13, "neighbours_A": {"Cu": [1.94, 1.94, 1.94], "Ta": [2.15, 2.15, 2.16]}, "next_atom_beyond_those_A": 3.1, "Voronoi_volume_A3": 8.8, "Bader_charge_e": -1.58}, "over_the_lowest_form_eV": {"r²SCAN": 0.14}}], "lowest_form_over_the_lowest_state_of_C_here_eV": {"r²SCAN": 0.0, "PBEsol": 0.0, "RPBE": 0.0}, "main_hops": [{"hop": 1, "between_forms": ["B", "A"], "atoms_that_move_A": [["Cu", 1.09], ["Cu", 0.86], ["Cu", 0.85]], "Cu_at_the_top": {"height_A": -1.54, "neighbours_A": {"C": [1.89]}, "next_atom_beyond_those_A": 2.33, "Voronoi_volume_A3": 10.7, "Bader_charge_e": 0.08}, "top_over_its_two_ends_eV": {"r²SCAN": [0.1, 0.14]}, "top_over_the_lowest_form_eV": {"r²SCAN": 0.14}}, {"hop": 2, "between_forms": ["D", "A"], "atoms_that_move_A": [["C", 1.55]], "C_at_the_top": {"height_A": -0.22, "neighbours_A": {"Cu": [1.9, 1.91, 2.23, 2.35], "Ta": [2.07, 2.08]}, "next_atom_beyond_those_A": 2.75, "Voronoi_volume_A3": 9.0, "Bader_charge_e": -1.45}, "top_over_its_two_ends_eV": {"r²SCAN": [0.22, 0.36]}, "top_over_the_lowest_form_eV": {"r²SCAN": 0.36}}, {"hop": 3, "between_forms": ["C", "B"], "atoms_that_move_A": [["C", 1.54]], "C_at_the_top": {"height_A": -0.22, "neighbours_A": {"Cu": [1.89, 1.92, 2.28, 2.3], "Ta": [2.06, 2.08]}, "next_atom_beyond_those_A": 2.77, "Voronoi_volume_A3": 9.0, "Bader_charge_e": -1.45}, "top_over_its_two_ends_eV": {"r²SCAN": [0.26, 0.32]}, "top_over_the_lowest_form_eV": {"r²SCAN": 0.36}}], "lowest_route_along_[-101]": {"hops_in_a_repeat": 6, "repeat_A": {"[-101]": 2.53, "[1-21]": 4.38}, "highest_hop": 3, "migration_barrier_eV": {"r²SCAN": 0.36, "PBEsol": 0.39, "RPBE": 0.36}}, "lowest_route_along_[1-21]": {"hops_in_a_repeat": 6, "repeat_A": {"[-101]": 2.53, "[1-21]": 4.38}, "highest_hop": 3, "migration_barrier_eV": {"r²SCAN": 0.36, "PBEsol": 0.39, "RPBE": 0.36}}}], "result": {"in the perfect crystal": {"carried_in_r²SCAN_by": "C as an interstitial", "activation_energy_eV": {"r²SCAN": 1.16, "PBEsol": 1.2, "RPBE": 1.06}}, "along [-101]": {"carried_in_r²SCAN_by": "C as an interstitial", "activation_energy_eV": {"r²SCAN": 0.36, "PBEsol": 0.39, "RPBE": 0.36}}, "along [1-21]": {"carried_in_r²SCAN_by": "C as an interstitial", "activation_energy_eV": {"r²SCAN": 0.36, "PBEsol": 0.39, "RPBE": 0.36}}, "segregation_energy_eV_negative_if_bound": {"r²SCAN": -2.02, "PBEsol": -1.95, "RPBE": -2.04}, "easiest_top_over_the_lowest_state_in_the_perfect_crystal_eV": {"r²SCAN": -1.66, "PBEsol": -1.56, "RPBE": -1.68}, "easiest_direction_less_the_perfect_crystal_eV": {"r²SCAN": -0.79, "PBEsol": -0.81, "RPBE": -0.7}, "agreement": "The methods agree on the sign. In r²SCAN, PBEsol and RPBE the activation energy is lower along the interface. They span 0.11 eV, or 14% of the largest.", "with_the_segregation_energy_counted": {"about": "That difference plus the segregation energy is the change in the activation energy of the flux of C, while it's dilute and in equilibrium with the perfect crystal. A strongly bound one soon fills its sites, and then gains less.", "easiest_direction_less_the_perfect_crystal_eV": {"r²SCAN": -2.82, "PBEsol": -2.76, "RPBE": -2.74}, "agreement": "The methods agree on the sign. In r²SCAN, PBEsol and RPBE that flux has a lower activation energy along the interface. They span 0.08 eV, or 3% of the largest."}, "log10_rates": {"about": "The common logarithm of (kT/h) exp(−E/kT), per second, with that activation energy as E. The prefactor is assumed, and entropies and correlation are left out, so it may be off by a few powers of ten.", "at_100_C": {"easiest direction": {"r²SCAN": 8.0, "PBEsol": 7.6, "RPBE": 8.0, "spread": 0.4}, "perfect crystal": {"r²SCAN": -2.8, "PBEsol": -3.3, "RPBE": -1.4, "spread": 1.9}}, "at_400_C": {"easiest direction": {"r²SCAN": 10.5, "PBEsol": 10.2, "RPBE": 10.5, "spread": 0.3}, "perfect crystal": {"r²SCAN": 4.5, "PBEsol": 4.2, "RPBE": 5.2, "spread": 1.0}}}}, "structures": {"of": "C as an interstitial, at the interface, relaxed in r²SCAN", "cell_A": [[7.5849, 4.3791, 0.0], [-7.5849, 4.3791, 0.0], [0.0, 0.0, 25.7241]], "interface_at_z_A": 12.86, "symbols": "Cu Cu Cu Cu N N N Ta Ta Ta Cu Cu Cu Cu N N N Ta Ta Ta Cu Cu Cu Cu N N N Ta Ta Ta Cu Cu Cu Cu Cu Cu Cu Cu Cu Cu Cu Cu Cu Cu Cu Cu Cu Cu Cu Cu Cu Cu Cu Cu Ta Ta Ta N N N Ta Ta Ta N N N Ta Ta Ta Cu Cu Cu Cu Cu Cu Cu Cu Cu Cu Cu Cu Cu Cu Cu Cu Cu Cu Cu Cu Cu Cu Cu Cu Ta Ta Ta N N N Ta Ta Ta N N N Ta Ta Ta Cu Cu Cu Cu Cu Cu Cu Cu Cu Cu Cu Cu Cu Cu Cu Cu Cu Cu Cu Cu Cu Cu Cu Cu Ta Ta Ta N N N Ta Ta Ta N N N Ta Ta Ta C", "lowest_form_A": [[0.8, 1.46, 24.98], [-0.38, 3.5, 25.01], [2.15, 3.8, 25.01], [3.15, 1.46, 25.01], [2.48, 4.38, 21.23], [2.49, 1.46, 21.23], [-0.05, 2.93, 21.23], [1.62, 0.02, 22.7], [4.19, 1.46, 22.7], [1.63, 2.9, 22.7], [-1.73, 5.84, 24.98], [-2.91, 7.88, 25.01], [-0.38, 8.18, 25.01], [0.62, 5.84, 25.01], [-0.05, 8.76, 21.23], [-0.04, 5.84, 21.23], [-2.58, 7.31, 21.23], [-0.9, 4.4, 22.7], [1.66, 5.84, 22.7], [-0.9, 7.28, 22.7], [3.32, 5.84, 24.98], [2.14, 7.88, 25.01], [4.68, 8.18, 25.01], [5.68, 5.84, 25.01], [5.01, 8.76, 21.23], [5.01, 5.84, 21.23], [2.48, 7.31, 21.23], [4.15, 4.4, 22.7], [6.72, 5.84, 22.7], [4.15, 7.28, 22.7], [2.08, 0.77, 1.36], [0.88, 2.99, 1.35], [3.37, 2.99, 1.35], [4.62, 0.84, 1.35], [3.41, 0.14, 3.4], [2.15, 2.32, 3.41], [-0.39, 2.34, 3.41], [0.87, 0.14, 3.41], [0.92, 1.66, 5.46], [-0.35, 3.85, 5.47], [2.18, 3.85, 5.47], [3.45, 1.66, 5.46], [2.22, 0.99, 7.51], [0.94, 3.19, 7.51], [3.48, 3.18, 7.51], [4.76, 0.99, 7.51], [3.54, 0.34, 9.56], [2.21, 2.53, 9.53], [-0.29, 2.5, 9.56], [1.01, 0.3, 9.59], [2.31, 4.12, 11.77], [3.6, 2.05, 11.44], [0.92, 1.81, 11.62], [-0.12, 3.97, 11.63], [1.58, -0.06, 14.06], [4.15, 1.41, 14.01], [1.61, 2.87, 14.03], [2.46, 4.35, 15.5], [2.46, 1.43, 15.5], [-0.07, 2.89, 15.49], [1.62, -0.03, 16.93], [4.15, 1.44, 16.92], [1.62, 2.9, 16.92], [5.0, -0.01, 18.36], [2.47, 1.45, 18.37], [-0.06, 2.91, 18.36], [1.63, -0.01, 19.81], [4.16, 1.45, 19.81], [1.63, 2.91, 19.81], [-0.45, 5.15, 1.36], [-1.65, 7.37, 1.35], [0.84, 7.37, 1.35], [2.09, 5.22, 1.35], [0.88, 4.52, 3.41], [-0.38, 6.7, 3.41], [-2.91, 6.72, 3.41], [-1.66, 4.51, 3.42], [-1.61, 6.04, 5.46], [-2.88, 8.23, 5.46], [-0.34, 8.23, 5.46], [0.92, 6.04, 5.48], [-0.31, 5.37, 7.54], [-1.55, 7.58, 7.49], [0.96, 7.56, 7.53], [2.23, 5.36, 7.54], [1.01, 4.71, 9.59], [-0.29, 6.92, 9.58], [-2.74, 6.9, 9.5], [-1.52, 4.69, 9.61], [-0.19, 8.46, 11.76], [0.9, 6.28, 11.64], [-1.51, 6.14, 11.71], [-2.59, 8.38, 11.66], [-0.94, 4.35, 14.0], [1.64, 5.78, 14.01], [-0.92, 7.27, 14.02], [-0.09, 8.73, 15.51], [-0.07, 5.81, 15.48], [-2.6, 7.28, 15.49], [-0.91, 4.36, 16.91], [1.62, 5.82, 16.91], [-0.91, 7.27, 16.92], [2.47, 4.36, 18.36], [-0.06, 5.82, 18.36], [-2.59, 7.28, 18.36], [-0.9, 4.37, 19.81], [1.63, 5.83, 19.81], [-0.9, 7.29, 19.81], [4.61, 5.15, 1.37], [3.41, 7.37, 1.35], [5.89, 7.37, 1.35], [7.15, 5.22, 1.35], [5.94, 4.52, 3.41], [4.67, 6.7, 3.42], [2.15, 6.71, 3.42], [3.4, 4.51, 3.42], [3.45, 6.03, 5.48], [2.18, 8.23, 5.46], [4.7, 8.23, 5.47], [5.97, 6.04, 5.48], [4.75, 5.37, 7.56], [3.48, 7.56, 7.52], [6.0, 7.56, 7.53], [7.29, 5.37, 7.51], [6.09, 4.73, 9.59], [4.73, 6.91, 9.6], [2.26, 6.86, 9.6], [3.55, 4.66, 9.64], [4.88, 8.46, 11.76], [5.97, 6.3, 11.64], [3.53, 6.14, 11.73], [2.43, 8.3, 11.62], [4.13, 4.36, 14.03], [6.68, 5.78, 14.04], [4.14, 7.26, 14.04], [4.99, 8.73, 15.5], [4.99, 5.81, 15.49], [2.46, 7.26, 15.51], [4.15, 4.36, 16.92], [6.68, 5.82, 16.92], [4.15, 7.28, 16.92], [7.52, 4.36, 18.37], [5.0, 5.82, 18.36], [2.47, 7.28, 18.37], [4.16, 4.37, 19.81], [6.69, 5.83, 19.81], [4.16, 7.29, 19.81], [2.44, 1.27, 12.72]], "top_of_the_easiest_route_A": [[0.8, 1.46, 24.98], [-0.38, 3.5, 25.01], [2.15, 3.8, 25.01], [3.15, 1.46, 25.01], [2.48, 4.38, 21.23], [2.49, 1.46, 21.23], [-0.05, 2.93, 21.23], [1.62, 0.02, 22.7], [4.19, 1.46, 22.7], [1.63, 2.9, 22.7], [-1.73, 5.84, 24.98], [-2.91, 7.88, 25.01], [-0.38, 8.18, 25.01], [0.62, 5.84, 25.01], [-0.05, 8.76, 21.23], [-0.04, 5.84, 21.23], [-2.58, 7.31, 21.23], [-0.9, 4.4, 22.7], [1.66, 5.84, 22.7], [-0.9, 7.28, 22.7], [3.32, 5.84, 24.98], [2.14, 7.88, 25.01], [4.68, 8.18, 25.01], [5.68, 5.84, 25.01], [5.01, 8.76, 21.23], [5.01, 5.84, 21.23], [2.48, 7.31, 21.23], [4.15, 4.4, 22.7], [6.72, 5.84, 22.7], [4.15, 7.28, 22.7], [2.06, 0.66, 1.36], [0.86, 2.88, 1.36], [3.35, 2.88, 1.35], [4.6, 0.73, 1.36], [3.37, -0.07, 3.41], [2.11, 2.12, 3.41], [-0.42, 2.13, 3.42], [0.84, -0.06, 3.42], [0.87, 1.37, 5.48], [-0.4, 3.56, 5.48], [2.13, 3.55, 5.47], [3.4, 1.36, 5.46], [2.16, 0.61, 7.52], [0.88, 2.79, 7.54], [3.42, 2.8, 7.51], [4.69, 0.59, 7.5], [3.45, -0.26, 9.5], [2.18, 2.07, 9.57], [-0.36, 2.01, 9.64], [0.98, -0.12, 9.62], [2.17, 3.77, 11.6], [3.49, 1.01, 11.44], [1.04, 1.37, 11.73], [-0.28, 3.35, 11.75], [1.61, 0.02, 14.02], [4.2, 1.48, 14.04], [1.58, 2.98, 14.08], [2.47, 4.41, 15.5], [2.47, 1.49, 15.49], [-0.08, 2.94, 15.52], [1.63, 0.02, 16.91], [4.16, 1.47, 16.92], [1.63, 2.94, 16.93], [5.0, 0.01, 18.36], [2.48, 1.47, 18.36], [-0.06, 2.93, 18.36], [1.64, 0.01, 19.81], [4.16, 1.47, 19.81], [1.64, 2.93, 19.81], [-0.47, 5.04, 1.36], [-1.66, 7.26, 1.35], [0.82, 7.27, 1.35], [2.07, 5.12, 1.36], [0.84, 4.32, 3.42], [-0.41, 6.5, 3.42], [-2.94, 6.51, 3.41], [-1.69, 4.31, 3.42], [-1.66, 5.74, 5.46], [-2.92, 7.93, 5.46], [-0.39, 7.94, 5.48], [0.87, 5.75, 5.48], [-0.37, 5.0, 7.53], [-1.63, 7.18, 7.51], [0.9, 7.18, 7.56], [2.16, 4.97, 7.53], [0.87, 4.24, 9.59], [-0.38, 6.47, 9.6], [-2.87, 6.39, 9.53], [-1.59, 4.24, 9.59], [-0.22, 8.06, 11.69], [0.71, 5.71, 11.66], [-1.61, 5.66, 11.71], [-2.83, 7.7, 11.71], [-0.91, 4.42, 14.03], [1.65, 5.88, 14.02], [-0.91, 7.3, 14.01], [-0.06, 8.77, 15.48], [-0.06, 5.86, 15.49], [-2.59, 7.32, 15.49], [-0.9, 4.39, 16.92], [1.63, 5.86, 16.92], [-0.9, 7.32, 16.91], [2.48, 4.39, 18.36], [-0.05, 5.85, 18.36], [-2.58, 7.31, 18.36], [-0.89, 4.39, 19.81], [1.63, 5.85, 19.81], [-0.89, 7.31, 19.81], [4.59, 5.04, 1.36], [3.39, 7.26, 1.35], [5.88, 7.26, 1.35], [7.13, 5.11, 1.36], [5.9, 4.31, 3.41], [4.64, 6.49, 3.41], [2.11, 6.51, 3.42], [3.36, 4.31, 3.41], [3.4, 5.73, 5.46], [2.13, 7.93, 5.47], [4.66, 7.92, 5.46], [5.93, 5.74, 5.48], [4.7, 4.97, 7.52], [3.41, 7.13, 7.5], [5.95, 7.17, 7.54], [7.22, 4.98, 7.56], [5.97, 4.2, 9.6], [4.7, 6.4, 9.57], [2.15, 6.36, 9.62], [3.48, 4.23, 9.59], [4.9, 7.84, 11.64], [5.84, 5.57, 11.65], [3.48, 5.73, 11.72], [2.24, 7.72, 11.75], [4.14, 4.41, 14.01], [6.71, 5.88, 14.01], [4.14, 7.31, 14.01], [5.0, 8.76, 15.5], [5.0, 5.85, 15.47], [2.47, 7.33, 15.49], [4.16, 4.4, 16.91], [6.68, 5.85, 16.91], [4.16, 7.31, 16.91], [7.53, 4.39, 18.36], [5.0, 5.85, 18.36], [2.48, 7.31, 18.36], [4.16, 4.39, 19.81], [6.69, 5.84, 19.81], [4.16, 7.31, 19.81], [-4.67, 6.72, 12.64]]}, "notes_on_the_results": {"doubts": ["For C as an interstitial, at the interface: in its lowest form the two sides have sheared by 0.4 Å, which one defect couldn't do to a wide interface, so its energy depends on the cell's coverage.", "For C as an interstitial, at the interface: its lowest form also has Cu of the clean cell over 0.7 Å from any site, as when the guest pushes an atom aside or takes its place, or the other material flexes."]}, "run_times": ["search for forms and paths on the learned potential PET-MAD, 13 runs (108 to 148 atoms): 2 to 255 s each on 8 vCPUs (AMD EPYC, Intel Xeon).", "search for forms and paths on the learned potential PET-MAD (148 atoms): 1,525 s on 16 vCPUs (AMD EPYC).", "r²SCAN relaxations of forms, paths and saddles in the DFT code, in which at least one calculation stopped for want of memory: 560 s on 8 vCPUs (Intel Xeon).", "r²SCAN relaxations of forms, paths and saddles in the DFT code, 11 runs (147 to 148 atoms): 456 to 4,515 s each on 16 vCPUs (AMD EPYC, Intel Xeon).", "r²SCAN single point, with a search for lower electronic states, in the DFT code, 9 runs (108 to 148 atoms): 42 to 110 s each on one H100.", "PBEsol stresses of the perfect crystal, for its lattice, in the DFT code (1 atoms): 4 s on 16 vCPUs (AMD EPYC).", "PBEsol single point, with a search for lower electronic states, in the DFT code, 4 runs (108 to 147 atoms): 385 to 1,055 s each on 16 vCPUs (Intel Xeon).", "RPBE stresses of the perfect crystal, for its lattice, in the DFT code (1 atoms): 5 s on 16 vCPUs (AMD EPYC).", "RPBE single point, with a search for lower electronic states, in the DFT code, 4 runs (108 to 147 atoms): 516 to 1,178 s each on 16 vCPUs (AMD EPYC 9755, Intel Xeon).", "PBEsol single point, with a search for lower electronic states, in the DFT code, 5 runs (108 to 148 atoms): 26 to 41 s each on one H100.", "RPBE single point, with a search for lower electronic states, in the DFT code, 5 runs (108 to 148 atoms): 26 to 37 s each on one H100.", "r²SCAN single point, with a search for lower electronic states, in the DFT code (147 atoms): 59 s on one H200.", "PBEsol single point, with a search for lower electronic states, in the DFT code (147 atoms): 34 s on one H200.", "RPBE single point, with a search for lower electronic states, in the DFT code (147 atoms): 35 s on one H200.", "r²SCAN relaxations of forms, paths and saddles in the DFT code, 3 runs (108 to 109 atoms): 224 to 450 s each on 8 vCPUs (AMD EPYC, Intel Xeon).", "r²SCAN single point, with a search for lower electronic states, in the DFT code, 3 runs (108 to 109 atoms): 640 to 824 s each on 16 vCPUs (Intel Xeon, Intel Xeon 6975P-C)."]}